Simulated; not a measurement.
{"title": "Ordered monolayers of R–COOH (R = butyl) on bare Co(0001)", "method": "Plane-wave PAW DFT in VASP 6.6.1, at 0 K with no vibrations. rev-vdW-DF2 relaxed the structures, and r²SCAN+rVV10, optB88-vdW and BEEF-vdW are single points on those. The three vdW-DFs use VASP's recommended PAW datasets at 500 eV, and r²SCAN+rVV10 harder ones at 600 eV. The single points have real-space projectors, a dipole correction and on a metal a finer mesh of k-points than the relaxations. Smearing is Gaussian, of 0.15 eV on a metal and otherwise 0.03, and energies are extrapolated to none. At each density, rigid molecules with extended chains were packed from random starts, the learned potential PET-MAD-S with D3 relaxed and varied the best of those, and DFT relaxed the lowest few. The free molecule is the lowest of up to four conformers, with its chain extended. The face is a ferromagnet, with collinear spins.", "known_errors": "This kind of calculation missed our marks against measured monolayers, each of which was compared at its measured density, or else at the one with the lowest energy per molecule. For 33 layers the change of work function was off by 0.5 to 0.6 eV (69 to 87%, by the functional), mostly too negative, which is about as poor as guessing one value. Only 8 of those were measured from a clean face, and there rev-vdW-DF2 was off by 0.4 eV (56%). The tilts of 22 were off by 23° (109%), mostly too large. The thicknesses of 13 were off by 18%, and the densities of 18 by 19%, both mostly too small. The energies are unchecked. A second, harder search of 55 random layers found a packing over 0.1 eV lower for 3 of them, by up to 0.3 eV (16%). It moved their changes of work function, which depend strongly on the packing, by about 0.14 eV (12%) on average, and by up to 1.6 eV. Finer k-points moved 16 layers' energies by at most 0.02 eV (0.3% on average). The layer is a perfect crystal with at most three molecules in its cell, on a flat face. So small a cell can space the heads unevenly, which overstates a layer's crowding. A real layer has disordered chains, domains and pinholes, and may rebuild the face, as thiolates do on Cu, Ag and Au by binding adatoms. The search started from the stated form of the head, with acidic protons free to move, so another form may be lower. No barrier to forming the layer, or to its falling apart, was calculated. The energies leave out the entropy that a gas loses on binding, and any solvent, so they don't by themselves say which density forms. ", "face": {"name": "bare Co(0001)", "made": "The slab was cut from the bulk crystal, with 4 atomic layers. The lowest 2 are held at the bulk's places. It keeps the lattice constants of r²SCAN+rVV10, and was relaxed again in each layer's own cell."}, "molecule": {"formula": "C₅H₁₀O₂", "smiles": "OC(=O)CCCC", "R": "butyl"}, "equation": "R–COOH → RCOO* + ½ H₂", "notation": "* marks what is on the face, and a negative energy is downhill from the clean face and the gas. A tilt is from the face's normal, and the thickness runs from the clean face's highest atom to each molecule's highest, both other than H, and is averaged over the cell's molecules. The change of work function is that of the vacuum level over the face, against that under the slab. The change of moment is the whole cell's spin less the clean slab's, and is uncertain by about 0.2 μB, a third of a thiolate's.", "layers": [{"molecules_per_nm²": 5.44, "area_per_molecule_Å²": 18.4, "molecules_in_the_cell": 2, "k_points": "5×10, and 4×7 in r²SCAN+rVV10", "energy_of_the_equation_per_molecule_eV": {"rev-vdW-DF2": -1.25, "r²SCAN+rVV10": -1.33, "optB88-vdW": -1.49, "BEEF-vdW": -0.84}, "energy_per_area_in_rev-vdW-DF2_eV_per_nm²": -6.8, "change_of_work_function_eV": {"rev-vdW-DF2": -1.6, "r²SCAN+rVV10": -1.6, "optB88-vdW": -1.52, "BEEF-vdW": -1.38}, "change_of_moment_per_molecule_μB": {"rev-vdW-DF2": -0.1, "r²SCAN+rVV10": 0.2, "optB88-vdW": -0.1, "BEEF-vdW": 0.0}, "work_function_of_the_clean_slab_eV": {"rev-vdW-DF2": 5.23, "r²SCAN+rVV10": 5.11, "optB88-vdW": 5.22, "BEEF-vdW": 5.14}, "tilt_of_each_tail_degrees": [29, 27], "thickness_Å": 7.3, "gauche_bonds_within_the_cell's_tails": 0, "each_molecule's_bonds_to_the_face_Å": ["O–Co 1.95, O–Co 1.99", "O–Co 1.98, O–Co 1.99"], "packings_relaxed_with_the_potential": 80, "DFT's_other_packings_above_it_eV_per_molecule": [0.02, 0.13]}, {"molecules_per_nm²": 4.76, "area_per_molecule_Å²": 21.0, "molecules_in_the_cell": 1, "k_points": "8×10, and 6×7 in r²SCAN+rVV10", "energy_of_the_equation_per_molecule_eV": {"rev-vdW-DF2": -1.33, "r²SCAN+rVV10": -1.38, "optB88-vdW": -1.56, "BEEF-vdW": -1.0}, "energy_per_area_in_rev-vdW-DF2_eV_per_nm²": -6.3, "change_of_work_function_eV": {"rev-vdW-DF2": -1.63, "r²SCAN+rVV10": -1.66, "optB88-vdW": -1.58, "BEEF-vdW": -1.41}, "change_of_moment_per_molecule_μB": {"rev-vdW-DF2": 0.0, "r²SCAN+rVV10": 0.2, "optB88-vdW": -0.1, "BEEF-vdW": 0.0}, "work_function_of_the_clean_slab_eV": {"rev-vdW-DF2": 5.23, "r²SCAN+rVV10": 5.11, "optB88-vdW": 5.24, "BEEF-vdW": 5.14}, "tilt_of_each_tail_degrees": [38], "thickness_Å": 7.0, "gauche_bonds_within_the_cell's_tails": 0, "each_molecule's_bonds_to_the_face_Å": ["O–Co 1.97, O–Co 1.98"], "packings_relaxed_with_the_potential": 70, "DFT's_other_packings_above_it_eV_per_molecule": [0.08, 0.09]}, {"molecules_per_nm²": 3.81, "area_per_molecule_Å²": 26.3, "molecules_in_the_cell": 1, "k_points": "7×10, and 5×7 in r²SCAN+rVV10", "energy_of_the_equation_per_molecule_eV": {"rev-vdW-DF2": -1.3, "r²SCAN+rVV10": -1.37, "optB88-vdW": -1.52, "BEEF-vdW": -0.97}, "energy_per_area_in_rev-vdW-DF2_eV_per_nm²": -5.0, "change_of_work_function_eV": {"rev-vdW-DF2": -1.41, "r²SCAN+rVV10": -1.48, "optB88-vdW": -1.35, "BEEF-vdW": -1.24}, "change_of_moment_per_molecule_μB": {"rev-vdW-DF2": -0.1, "r²SCAN+rVV10": 0.4, "optB88-vdW": -0.1, "BEEF-vdW": 0.0}, "work_function_of_the_clean_slab_eV": {"rev-vdW-DF2": 5.23, "r²SCAN+rVV10": 5.12, "optB88-vdW": 5.23, "BEEF-vdW": 5.13}, "tilt_of_each_tail_degrees": [56], "thickness_Å": 6.0, "gauche_bonds_within_the_cell's_tails": 0, "each_molecule's_bonds_to_the_face_Å": ["O–Co 1.97, O–Co 1.97"], "packings_relaxed_with_the_potential": 63, "DFT's_other_packings_above_it_eV_per_molecule": [0.0, 0.04]}], "between_the_densities": {"molecules_per_nm²_with_the_lowest_energy_per_molecule": {"rev-vdW-DF2": 4.76, "r²SCAN+rVV10": 4.76, "optB88-vdW": 4.76, "BEEF-vdW": 4.76}, "one_density_is_within_0.05_eV_of_the_lowest_in_every_method": true, "energy_of_each_added_molecule_eV": {"from 3.81 to 4.76 per nm²": {"rev-vdW-DF2": -1.4, "r²SCAN+rVV10": -1.4, "optB88-vdW": -1.7, "BEEF-vdW": -1.1}, "from 4.76 to 5.44 per nm²": {"rev-vdW-DF2": -0.7, "r²SCAN+rVV10": -1.0, "optB88-vdW": -1.0, "BEEF-vdW": 0.3}}, "note": "An added molecule's energy is a small difference between two layers, which magnifies their errors several times."}, "structure_of_one_layer": {"molecules_per_nm²": 4.76, "cell_Å": [[-4.927, 0.0, 0.0], [0.0, -4.267, 0.0], [0.0, 0.0, 30.0]], "atoms_Å": ["Co -3.69 -0.71 1.00 held", "Co -2.46 -1.42 3.00 held", "Co -3.71 -0.70 5.06", "Co -2.46 -1.43 6.91", "Co -1.23 -0.71 1.00 held", "Co 0.00 -1.42 3.00 held", "Co -1.21 -0.72 5.02", "Co -0.03 -1.42 7.05", "Co -2.46 -2.84 1.00 held", "Co -1.23 -3.56 3.00 held", "Co -2.47 -2.85 5.02", "Co -1.23 -3.55 6.91", "Co 0.00 -2.84 1.00 held", "Co -3.69 -3.56 3.00 held", "Co 0.02 -2.83 5.05", "Co -3.66 -3.56 7.03", "O -3.54 -3.78 8.98", "C -4.32 -4.58 9.60", "O -5.05 -5.46 9.02", "C -4.44 -4.44 11.10", "C -3.14 -4.04 11.79", "C -3.35 -3.74 13.28", "C -2.06 -3.34 13.99", "H -4.84 -5.38 11.51", "H -5.21 -3.66 11.27", "H -2.39 -4.85 11.67", "H -2.72 -3.15 11.28", "H -4.10 -2.94 13.38", "H -3.78 -4.63 13.78", "H -2.25 -3.10 15.05", "H -1.31 -4.14 13.96", "H -1.61 -2.44 13.52"]}, "run_times": ["rev-vdW-DF2 relaxation of a molecule in VASP, with the learned potential PET-MAD-S choosing the steps, 2 runs (17 atoms): 191 to 204 s each on 32 vCPUs (AMD EPYC).", "single points of a molecule in VASP, in rev-vdW-DF2, optB88-vdW, BEEF-vdW (17 atoms): 233 s on 32 vCPUs (AMD EPYC).", "single points of a molecule in VASP, in r²SCAN+rVV10 (17 atoms): 247 s on 32 vCPUs (Intel Xeon).", "rev-vdW-DF2 relaxation of a molecule in VASP, with the learned potential PET-MAD-S choosing the steps (2 atoms): 160 s on 8 vCPUs (AMD EPYC).", "single points of a molecule in VASP, in rev-vdW-DF2, optB88-vdW, BEEF-vdW (2 atoms): 206 s on 8 vCPUs (AMD EPYC).", "single points of a molecule in VASP, in r²SCAN+rVV10 (2 atoms): 183 s on 8 vCPUs (AMD EPYC).", "search over packings with the learned potential PET-MAD-S and D3 (60 atoms): 359 s on 32 vCPUs (AMD EPYC).", "rev-vdW-DF2 relaxation in VASP, with the learned potential PET-MAD-S choosing the steps, 3 runs (60 atoms): 2,303 to 4,826 s each on 32 vCPUs (AMD EPYC).", "rev-vdW-DF2 relaxation in VASP, with the learned potential PET-MAD-S choosing the steps, 13 runs (16 to 36 atoms): 675 to 7,915 s each on 16 vCPUs (AMD EPYC, Intel Xeon).", "single points in VASP, in rev-vdW-DF2, optB88-vdW, BEEF-vdW, with spin, 8 runs (16 to 60 atoms): 1,164 to 4,056 s each on 32 vCPUs (AMD EPYC, Intel Xeon).", "single points in VASP, in r²SCAN+rVV10, with spin, 6 runs (16 to 60 atoms): 3,412 to 5,423 s each on 32 vCPUs (AMD EPYC, Intel Xeon).", "search over packings with the learned potential PET-MAD-S and D3, 2 runs (32 to 36 atoms): 137 to 154 s each on 16 vCPUs (AMD EPYC, Intel Xeon)."]}